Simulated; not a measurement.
{"material": "P-3m1 Ta₂C(10-10) on Pm-3m Ca₃BiN(100)", "family": "metals on semiconductors and insulators", "design": {"substrate": "Ca3BiN", "film": "Ta2C", "fit": 1}, "method": "One abrupt interface between two stoichiometric slabs in vacuum, at 0 K, with the film strained to the substrate. Indices are on the axes of each space group's standard setting. Each crystal was relaxed beforehand in r²SCAN+rVV10 in VASP. The learned potential PET-MAD ranked its faces and endings, and with D3 chose the arrangement, and but for magnetic metals and some other magnets set the film's thinning and inner displacements and each slab's far face, which DFT holds as they are. r²SCAN+rVV10 in our DFT code (PAW, 480 eV, dipole correction) relaxed up to 6 Å on each side of the interface, and the same atoms of each slab alone, for up to three pairs of endings. The values are those of the pair with the highest work of separation less the cost of its two cuts, which is the potential's less what the bare slabs gain in DFT. Band edges are those of the unstrained bulk crystals in HSE06, plus any spin–orbit shift, lined up by the atoms' potentials in each slab's middle, and followed to the interface along any field there. The spin–orbit shifts of Ca₃BiN are HSE06's own, on that build. They're how far the whole zone's edges move, against the mean potential, when the coupling is turned on.", "check_against_measurements": {"summary": "The barriers were compared with published measurements on 249 pairs, whatever face was measured and with a pair's two barriers related by its measured gap, and were 0.45 eV off for electrons and 0.53 for holes (root mean square), with the largest misses on wide gaps. Their differences between two substrates under one metal beat predicting none, though for electrons only narrowly without the gaps of over 5 eV, but those between two metals on one substrate didn't: they were 0.44 eV off against 0.38, though 70% of those measured at 0.2 eV or more had the right sign. The works were compared with those of 62 pairs, mostly from liquid drops on ceramics or glass and then raised by 28% (the median by which the solid metals' calculated surface energies exceed their liquids' measured surface tensions), and were 0.76 J/m² too high on average, most of all on nitrides, SiC and diamond, and their differences were worse than predicting none (1.04 against 0.54 J/m²). The dipole is unchecked. Where two metals' barriers were calculated to differ by 0.65 eV or more, the measured difference was typically a third of that, so a ranking of metals is the calculation's, and may not hold in real contacts. The 25 electron barriers that were calculated at 0.6 eV or less, with 1.5 eV or more for holes, were 0.5 eV too low on average. About a fifth of the library was added after this comparison: most of its magnets, ordered alloys and semimetals, every crystal of over 24 atoms, and those with Pr, Nd or a noble gas. Eleven electron barriers with those metals, seven of them Cr's, were then 0.77 eV off, or 0.43 without Cr on BN, which was 2.2 eV too low. Three more were stopped unfinished.", "properties": {"electron barrier": {"bar": "missed, with an error in a change of substrate of 0.63 eV, against a bar of 0.40 and 1.31 for predicting no change", "least_change_taken_as_resolved": "0.65 eV"}, "hole barrier": {"bar": "missed, with an error in a change of substrate of 0.80 eV, against a bar of 0.40 and 1.71 for predicting no change", "least_change_taken_as_resolved": "0.8 eV"}}, "failed": {"a barrier's change between two metals on one substrate": "an error of 0.44 eV, against a bar of 0.40 and 0.38 for predicting no change", "work of separation": "an error in a change of 1.04 J/m², against a bar of 0.45 and 0.54 for predicting no change"}}, "known_limit": "Against measurements of liquid metals on crystals with a gap, this method's works of separation did worse than predicting no change. They are those of ideal, clean faces, and can be many times the measured ones, above all on diamond, SiC and nitrides.", "warnings": ["Nothing tests how far the two crystals would react in time, or whether this interface could be grown. Other faces, endings or oxygen contents can give very different values."], "caution": "Some of these results are doubtful; see the notes after them.", "substrate": {"formula": "Ca3BiN", "space_group": "Pm-3m", "lattice_lengths_A": [4.877, 4.877, 4.877], "face": "(100)", "cells_in_the_ending": 2, "outer_planes_before_relaxing": "Ca₂N, Ca₂Bi₂ at 2.4 Å", "on_the_relaxed_bare_face": "each element's outermost atom lies at a depth of 0.0 Å for Ca, 0.1 Å for N and 2.3 Å for Bi", "hse06_gap_eV": 0.6, "r2scan_rvv10_gap_without_spin_orbit_coupling_eV": 0.7, "spin_orbit_coupling_included": true, "bare_ionisation_energy_eV": 2.09, "bare_electron_affinity_eV": 1.49}, "film": {"formula": "Ta2C", "space_group": "P-3m1", "lattice_lengths_A": [3.103, 3.103, 4.935], "face": "(10-10)", "cells_in_the_ending": 1, "outer_planes_before_relaxing": "Ta, C at 0.9 Å, Ta at 1.8 Å, Ta at 2.7 Å", "on_the_relaxed_bare_face": "each element's outermost atom lies at a depth of 0.0 Å for Ta and 0.5 Å for C", "note": "The lattice lengths are the unstrained crystal's, and the bare levels the strained film's.", "bare_work_function_eV": 3.64}, "fit": "3 cells of Ta₂C(10-10) on 2 of Ca₃BiN(100), with [0001] along [001], in 47.6 Å² and 95 atoms; the film is strained by +4.8% and −1.2% in the plane and −1.0% along its normal", "values": {"electron_barrier_eV": null, "hole_barrier_eV": null, "work_of_separation_J_per_m2": 2.81, "shortest_distance_across_A": 2.04, "interface_dipole_eV": null}, "standard_errors": {"electron_barrier_eV": null, "hole_barrier_eV": null, "interface_dipole_eV": null}, "definitions": {"electron_barrier_eV": "The substrate's conduction edge less the Fermi level.", "hole_barrier_eV": "The Fermi level less the substrate's valence edge.", "work_of_separation_J_per_m2": "The energy to part the interface into two relaxed slabs, with the film still strained.", "shortest_distance_across_A": "The shortest distance between an atom of the substrate and one of the film.", "interface_dipole_eV": "How far joining raises the film's levels against the substrate's, from where a common vacuum level puts them.", "standard_errors": "Rough allowances for tied endings, a field in a slab, charge in r²SCAN's bands or a semimetal's gap on the k-mesh. They aren't statistical, and leave out the method's own error."}, "search": ["the learned potential PET-MAD, with D3's dispersion, relaxed 48 placings of 6 pairs of endings, and has a work of separation of 2.88 J/m² for this one", "Ca₃BiN(100) is made neutral by a partly filled outer plane, and ends, before relaxing and in 2 cells of its face, in Ca₂N, Ca₂Bi₂ at 2.4 Å", "Ta₂C ends, before relaxing and in one cell of its face, in Ta, C at 0.9 Å, Ta at 1.8 Å, Ta at 2.7 Å"], "other_endings": null, "bonding": "shortest distance across 2.04 Å (Ta–N, the film's atom first); contacts within 1.17 times their covalent radii and 0.7 Å of both atoms' shortest: Ta–N 4.2 per nm² at 2.04–2.05 Å, C–Ca 4.2 per nm² at 2.50–2.61 Å, Ta–Ca 2.1 per nm² at 3.10 Å", "structure": {"cell_A": [[0.0, 4.877, 0.0], [-9.754, 0.0, 0.0], [0.0, 0.0, 51.2]], "symbols": "Ca Ca N Ca Bi Ca Bi Ca Ca N Ca Ca N Ca Bi Ca Bi Ca Ca N Ca Ca N Ca Bi Ca Bi Ca Ca N Ca Ca N Ca Bi Ca Bi Ca Ca N Ca Ca N Ca Bi Ca Bi Ca Ca N Ta C Ta Ta C Ta Ta C Ta Ta C Ta Ta C Ta Ta C Ta Ta C Ta Ta C Ta Ta C Ta Ta C Ta Ta C Ta Ta C Ta Ta C Ta Ta C Ta Ta C Ta", "substrate_atoms": 50, "positions_from_the_learned_potential_A": [[-0.31, 2.44, 6.77], [-2.96, 4.87, 6.7], [-2.41, 2.44, 6.77], [-2.73, 2.44, 9.06], [-9.69, 4.88, 8.94], [-7.14, 2.44, 9.21], [-4.94, 4.87, 9.25], [-0.03, 2.44, 11.45], [-2.43, 4.88, 11.51], [-2.43, 2.44, 11.57], [-4.86, 2.44, 11.62], [-7.33, 0.0, 11.55], [-7.33, 2.44, 11.51], [-2.44, 2.44, 13.97], [0.0, 0.0, 13.97], [-7.32, 2.44, 13.97], [-4.88, 0.0, 13.97], [0.0, 2.44, 16.4], [-2.44, 0.0, 16.4], [-2.44, 2.44, 16.4], [-4.88, 2.44, 16.4], [-7.32, 0.0, 16.4], [-7.32, 2.44, 16.4], [-2.44, 2.44, 18.84], [0.0, 0.0, 18.84], [-7.32, 2.44, 18.84], [-4.88, 0.0, 18.84], [0.0, 2.44, 21.28], [-2.44, 0.0, 21.28], [-2.44, 2.44, 21.28], [-4.88, 2.44, 21.28], [-7.32, 0.0, 21.28], [-7.32, 2.44, 21.28], [-2.44, 2.44, 23.72], [0.0, 0.0, 23.72], [-7.32, 2.44, 23.72], [-4.88, 0.0, 23.72], [-9.74, 2.44, 26.17], [-2.42, 0.01, 26.15], [-2.42, 2.44, 26.18], [-4.89, 2.44, 26.12], [-7.34, 0.0, 26.15], [-7.33, 2.44, 26.15], [-2.4, 2.46, 28.53], [-0.02, 0.02, 28.67], [-7.32, 2.44, 28.6], [-4.91, 4.86, 28.35], [-3.22, 0.07, 30.95], [-7.04, 0.03, 30.87], [-6.98, 2.36, 31.04], [-2.03, 0.22, 44.5], [-0.4, 3.9, 43.94], [-2.03, 2.7, 43.02], [-0.41, 0.25, 42.03], [-2.03, 3.85, 41.21], [-3.66, 2.64, 40.33], [-2.03, 0.22, 39.42], [-0.4, 3.86, 38.53], [-2.03, 2.63, 37.65], [-0.41, 0.21, 36.75], [-2.03, 3.85, 35.87], [-3.67, 2.61, 35.02], [-2.01, 0.14, 34.06], [-0.4, 3.79, 33.14], [-2.03, 2.59, 32.56], [-5.28, 0.22, 44.5], [-3.65, 3.9, 43.94], [-5.28, 2.7, 43.02], [-3.66, 0.25, 42.03], [-5.28, 3.85, 41.21], [-6.91, 2.64, 40.33], [-5.28, 0.22, 39.42], [-3.66, 3.86, 38.53], [-5.28, 2.63, 37.65], [-3.66, 0.21, 36.74], [-5.28, 3.87, 35.85], [-6.9, 2.62, 35.04], [-5.24, 0.16, 33.99], [-3.64, 3.78, 33.15], [-5.4, 2.61, 32.37], [-8.53, 0.22, 44.5], [-6.91, 3.9, 43.94], [-8.53, 2.7, 43.02], [-6.91, 0.25, 42.03], [-8.53, 3.85, 41.21], [-0.41, 2.64, 40.33], [-8.53, 0.22, 39.42], [-6.91, 3.86, 38.53], [-8.53, 2.63, 37.65], [-6.9, 0.22, 36.74], [-8.53, 3.87, 35.86], [-0.39, 2.59, 35.04], [-8.58, 0.15, 34.04], [-6.92, 3.88, 33.25], [-8.44, 2.61, 32.46]], "relaxed_positions_A": [[-0.31, 2.44, 6.77], [-2.96, 4.87, 6.7], [-2.41, 2.44, 6.77], [-2.73, 2.44, 9.06], [-9.69, 4.88, 8.94], [-7.14, 2.44, 9.21], [-4.94, 4.87, 9.25], [-0.03, 2.44, 11.45], [-2.43, 4.88, 11.51], [-2.43, 2.44, 11.57], [-4.86, 2.44, 11.62], [-7.33, 0.0, 11.55], [-7.33, 2.44, 11.51], [-2.44, 2.44, 13.97], [0.0, 0.0, 13.97], [-7.32, 2.44, 13.97], [-4.88, 0.0, 13.97], [0.0, 2.44, 16.4], [-2.44, 0.0, 16.4], [-2.44, 2.44, 16.4], [-4.88, 2.44, 16.4], [-7.32, 0.0, 16.4], [-7.32, 2.44, 16.4], [-2.44, 2.44, 18.84], [0.0, 0.0, 18.84], [-7.32, 2.44, 18.84], [-4.88, 0.0, 18.84], [0.0, 2.44, 21.28], [-2.44, 0.0, 21.28], [-2.44, 2.44, 21.28], [-4.88, 2.44, 21.28], [-7.32, 0.0, 21.28], [-7.32, 2.44, 21.28], [-2.44, 2.44, 23.72], [0.0, 0.0, 23.72], [-7.32, 2.44, 23.72], [-4.88, 0.0, 23.72], [-9.75, 2.44, 26.17], [-2.43, -0.0, 26.15], [-2.43, 2.44, 26.18], [-4.89, 2.43, 26.13], [-7.34, -0.0, 26.15], [-7.34, 2.44, 26.17], [-2.42, 2.44, 28.51], [-0.05, 0.01, 28.74], [-7.31, 2.44, 28.57], [-4.93, 4.86, 28.38], [-3.23, 0.05, 30.96], [-7.06, 0.04, 30.89], [-6.96, 2.37, 31.05], [-2.0, 0.2, 44.52], [-0.38, 3.87, 43.96], [-2.01, 2.67, 43.04], [-0.38, 0.23, 42.05], [-2.0, 3.82, 41.23], [-3.63, 2.61, 40.35], [-2.0, 0.19, 39.45], [-0.38, 3.83, 38.56], [-2.0, 2.61, 37.67], [-0.38, 0.2, 36.77], [-2.01, 3.85, 35.89], [-3.64, 2.6, 35.03], [-1.99, 0.17, 34.08], [-0.36, 3.83, 33.14], [-2.01, 2.59, 32.6], [-5.25, 0.2, 44.52], [-3.63, 3.87, 43.96], [-5.26, 2.67, 43.04], [-3.63, 0.23, 42.05], [-5.26, 3.82, 41.23], [-6.88, 2.61, 40.35], [-5.26, 0.19, 39.45], [-3.63, 3.83, 38.56], [-5.26, 2.61, 37.67], [-3.63, 0.2, 36.77], [-5.26, 3.86, 35.87], [-6.88, 2.59, 35.04], [-5.23, 0.17, 34.03], [-3.64, 3.8, 33.16], [-5.4, 2.62, 32.35], [-8.51, 0.2, 44.52], [-6.88, 3.87, 43.96], [-8.51, 2.67, 43.04], [-6.88, 0.23, 42.05], [-8.51, 3.82, 41.23], [-0.38, 2.61, 40.35], [-8.51, 0.19, 39.45], [-6.88, 3.83, 38.56], [-8.51, 2.61, 37.67], [-6.87, 0.2, 36.76], [-8.5, 3.86, 35.89], [-0.37, 2.6, 35.05], [-8.54, 0.19, 34.08], [-6.89, 3.89, 33.28], [-8.41, 2.63, 32.46]], "largest_force_eV_per_A": 0.022}, "notes_on_the_results": {"warnings": ["Ca₃BiN's bare levels, and so the dipole, are those of its partly filled plane, and may be far from a real surface's. So may the line-up, where the crystals hardly bond.", "The Fermi level has reached r²SCAN's own valence band, whose carriers hold it back, so the barriers are less sure. The edges are read just behind the relaxed atoms.", "The joined cell has rearranged, moving an atom of Ca in Ca₃BiN by 2.9 Å, and another search could end elsewhere.", "The crystals have begun to react or mix, and the values include that. These atoms have lost at least half of their shortest bonds to their own crystal, and are bonded to the other: 1 Ca of Ca₃BiN (from N to C).", "The comparison with measurements had no search of the whole zone, and took every spin–orbit shift from r²SCAN, so it doesn't test how the edges of Ca₃BiN are found here."], "why_null": "Values of electron_barrier_eV, hole_barrier_eV, interface_dipole_eV and other_endings that aren't known to be sound are left out."}, "run_times": ["structure search with the learned potential PET-MAD and D3 (95 atoms): 259 s on 16 vCPUs (AMD EPYC).", "r²SCAN+rVV10 potentials and edges of a bulk crystal in our DFT code (5 atoms): 5 s on 16 vCPUs (AMD EPYC).", "HSE06 band edges of a bulk crystal in our DFT code (5 atoms): 7 s on 16 vCPUs (AMD EPYC).", "r²SCAN+rVV10 relaxation of a slab in our DFT code, 7 runs (45 to 95 atoms): 42 to 648 s each on 16 vCPUs (AMD EPYC, Intel Xeon).", "r²SCAN+rVV10 single point of a slab in our DFT code, 7 runs (45 to 95 atoms): 39 to 318 s each on 16 vCPUs (AMD EPYC, Intel Xeon).", "HSE06 band edges of Ca₃BiN, at listed points and over the zone, in our DFT code (5 atoms): 8 s on 16 vCPUs (AMD EPYC).", "HSE06 band edges of Ca₃BiN over the zone, without and with spin–orbit coupling, each started from r²SCAN, in our DFT code (5 atoms): 58 s on 16 vCPUs (Intel Xeon)."]}